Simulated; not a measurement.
{"material": "perovskite CaTiO₃ with 3 La for Ca and 3 Al for Ti in 8 formula units, with its cations in a quasi-random order, stress-free", "wanted": "its energy against competing phases", "series": ["perovskite ATiO₃ with 3 La for A and 3 Al for Ti in 8 formula units, with its cations in a quasi-random order, stress-free: A changes", "perovskite CaTiO₃ with n times 1 La for Ca and 1 Al for Ti, with its cations in a quasi-random order, stress-free: the share changes", "perovskite CaTiO₃ with 3 M for Ca and 3 Al for Ti in 8 formula units, with its cations in a quasi-random order, stress-free: M changes"], "method": "Plane-wave PAW DFT in VASP 6.6.1 (a patched build, r10), at 0 K and without spin, in a neutral periodic cell, Ca₅La₃Ti₅Al₃O₂₄. It has a cutoff of 600 eV, mostly the GW potentials, a correction for Pulay stress, and 8 k-points, moved a quarter of a step off Γ. Its cations' order is the one in that cell whose pair correlations are nearest to a random alloy's. The learned potential PET-MAD searched for distortions from 34 shaken starts, and PBEsol relaxed its lowest 3 minima and went on from the lowest. As the cell repeats, its added La and Al atoms form endless sheets of sites under 4 Å apart. Each functional relaxed the atoms and the lattice itself, and went on downhill wherever a vibration at Γ was unstable, alone or with a strain, whose stiffness was taken from the learned potential. So only distortions with this cell's period were tried. Each other phase has its own search and relaxations, in a cell and on a k-mesh of its own. HSE06's energies are for the r²SCAN+rVV10 structures, as PBEsol's on a fine k-mesh plus the hybrid's change from it on a coarse one.", "definitions": "A formula unit is that of the undoped host, CaTiO₃, with its share of any added or missing atoms. Energies have no zero-point or thermal part, and no surfaces. A cell's framework is the bonds of the cations on Ti's sites, up to 1.3 times each one's mean length. The cell counts as its phase while it keeps most of the ideal framework's bonds, gains few others, and keeps roughly its shape, so it may be tilted, distorted, or rebuilt around a dopant. Coordinations are Hoppe's effective ones. Other compounds of these elements, which weren't tried, may lie lower.", "known_errors": ["These energies have no check against measurements for such oxides.", "In four cases, finer k-meshes moved these energies by up to 1.5 meV per formula unit (6% of that difference), and HSE06's by up to 4 meV (1% of that one).", "A doped cell is one arrangement, and not an average over them. So the arrangement, and the cell's shape, can decide the sign of a change, and of a trend with the share.", "The learned potential slightly favours polar forms. Of the first 135 cells that were searched again from another seed, two ended lower, by 1 and 4 meV per formula unit. "], "a_formula_unit_could_split_into": {"perovskite CaTiO₃": 0.625, "perovskite LaAlO₃": 0.375}, "its energy over the compounds into which it could split, in meV per formula unit": {"r²SCAN+rVV10": 66.0, "PBEsol": 51.9, "LDA": 65.3, "HSE06": 51.4, "methods_agree_on_the_sign": "yes"}, "each_phase_in_r²SCAN+rVV10": {"perovskite": {"space_group": "P1", "a_b_c_A": [3.807, 3.798, 3.815], "volume_per_formula_unit_A3": 55.17, "mean_bond_A_and_coordination": {"Ca": [2.54, 8.8], "La": [2.586, 9.7], "Ti": [1.942, 5.9], "Al": [1.908, 6.0]}, "framework's_bonds": {"ideal": 48, "lost": 0, "new": 0}, "largest_shift_from_an_ideal_site_A": 0.5, "HSE06_gap_eV": 3.68}, "perovskite CaTiO₃": {"space_group": "Pnma", "a_b_c_A": [3.813, 3.813, 3.802], "volume_per_formula_unit_A3": 55.25, "mean_bond_A_and_coordination": {"Ca": [2.462, 7.7], "Ti": [1.953, 6.0]}, "framework's_bonds": {"ideal": 24, "lost": 0, "new": 0}, "largest_shift_from_an_ideal_site_A": 0.44, "HSE06_gap_eV": 3.97}, "perovskite LaAlO₃": {"space_group": "Imma", "a_b_c_A": [3.784, 3.775, 3.784], "volume_per_formula_unit_A3": 54.04, "mean_bond_A_and_coordination": {"La": [2.65, 11.4], "Al": [1.896, 6.0]}, "framework's_bonds": {"ideal": 24, "lost": 0, "new": 0}, "largest_shift_from_an_ideal_site_A": 0.18, "HSE06_gap_eV": 5.15}}, "run_times": ["a search with the learned potential PET-MAD, 3 runs (20 to 40 atoms): 93 to 254 s each on 16 vCPUs (AMD EPYC).", "PBEsol relaxation in VASP, 4 runs (40 atoms): 297 to 1,097 s each on 32 vCPUs (AMD EPYC).", "a relaxation in VASP, with no result, 2 runs: 1,118 to 1,283 s each on 32 vCPUs (AMD EPYC).", "PBEsol forces on displaced atoms in VASP, 13 runs (40 atoms): 1,042 to 2,196 s each on 32 vCPUs (AMD EPYC, Intel Xeon).", "r²SCAN+rVV10 relaxation in VASP (40 atoms): 1,360 s on 32 vCPUs (AMD EPYC).", "PBEsol permittivity and Born charges by perturbation theory in VASP, 2 runs (40 atoms): 1,267 to 3,027 s each on 32 vCPUs (AMD EPYC).", "r²SCAN+rVV10 forces on displaced atoms in VASP, 8 runs (40 atoms): 656 to 2,067 s each on 32 vCPUs (AMD EPYC, Intel Xeon).", "r²SCAN+rVV10 relaxation under constant forces in VASP, 2 runs (40 atoms): 1,102 to 1,480 s each on 32 vCPUs (AMD EPYC).", "r²SCAN+rVV10 levels on a fine mesh in VASP (40 atoms): 1,498 s on 32 vCPUs (AMD EPYC).", "PBEsol relaxation under constant forces in VASP, 2 runs (40 atoms): 460 to 472 s each on 32 vCPUs (AMD EPYC).", "PBEsol levels on a fine mesh in VASP, 2 runs (40 atoms): 559 to 615 s each on 32 vCPUs (AMD EPYC).", "LDA relaxation in VASP (40 atoms): 527 s on 32 vCPUs (AMD EPYC).", "LDA forces on displaced atoms in VASP, 3 runs (40 atoms): 435 to 1,631 s each on 32 vCPUs (AMD EPYC, Intel Xeon).", "LDA permittivity and Born charges by perturbation theory in VASP (40 atoms): 1,248 s on 32 vCPUs (Intel Xeon).", "LDA relaxation under constant forces in VASP, 2 runs (40 atoms): 282 to 364 s each on 32 vCPUs (AMD EPYC).", "LDA levels on a fine mesh in VASP (40 atoms): 375 s on 32 vCPUs (AMD EPYC).", "HSE06 single point in VASP, 3 runs (20 to 40 atoms): 255 to 911 s each on 32 vCPUs (AMD EPYC).", "dielectric-dependent hybrid single point in VASP (40 atoms): 860 s on 32 vCPUs (AMD EPYC).", "PBEsol relaxation in VASP, 6 runs (20 atoms): 97 to 380 s each on 16 vCPUs (AMD EPYC, Intel Xeon).", "PBEsol forces on displaced atoms in VASP, 4 runs (20 atoms): 582 to 889 s each on 16 vCPUs (AMD EPYC, Intel Xeon).", "r²SCAN+rVV10 relaxation in VASP, 2 runs (20 atoms): 630 to 671 s each on 16 vCPUs (AMD EPYC).", "PBEsol permittivity and Born charges by perturbation theory in VASP, 2 runs (20 atoms): 805 to 872 s each on 16 vCPUs (AMD EPYC).", "r²SCAN+rVV10 forces on displaced atoms in VASP, 5 runs (20 atoms): 498 to 1,066 s each on 16 vCPUs (AMD EPYC, Intel Xeon).", "LDA relaxation in VASP, 2 runs (20 atoms): 141 to 229 s each on 16 vCPUs (AMD EPYC).", "LDA forces on displaced atoms in VASP, 3 runs (20 atoms): 151 to 623 s each on 16 vCPUs (AMD EPYC).", "PBEsol levels on a fine mesh in VASP, 2 runs (20 atoms): 107 to 130 s each on 16 vCPUs (AMD EPYC, Intel Xeon)."]}